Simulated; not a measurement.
{"formula": "Cu5Ge2Se7", "space_group": "C2", "property": "Bader charges", "method": {"name": "r²SCAN, with Bader's analysis of the density", "program": "our DFT code", "known_error": "In our tests on over 100 crystals, our DFT code's and VASP's mean charges of an element differed by 0.01 e in the median, and by about 0.3 e at most, in perchlorates, where our DFT code's match a calculation with all the electrons."}, "notes": ["A Bader charge is not an oxidation state: in a salt it's usually smaller, and in an alloy it also counts how the atoms share the space.", "Our own script averages the atoms' charges, and gives any maximum of the density on a bond between two like atoms of a non-metal or metalloid to those atoms.", "Electrons between the atoms, as in an electride, count as an atom's unless the density has a maximum there."], "values": {"mean_charges_e": {"Cu": 0.45, "Ge": 0.93, "Se": -0.58}, "mean_basin_volumes_Å3": {"Cu": 14.8, "Ge": 16.8, "Se": 27.1}}, "structure": {"cell": {"a": 12.351, "b": 5.574, "c": 8.733, "beta": 98.09}, "sites": [["Cu", "2a", 0, 0, 0], ["Cu", "4c", 0.1435, 0.0139, 0.431], ["Cu", "4c", 0.2122, 0.5065, 0.142], ["Ge", "4c", 0.0731, 0.494, 0.7208], ["Se", "2b", 0, 0.7583, 0.5], ["Se", "4c", 0.0731, 0.2502, 0.213], ["Se", "4c", 0.1447, 0.7571, 0.9284], ["Se", "4c", 0.2181, 0.2572, 0.6442]], "relaxed_in": "r²SCAN", "starting_structure": "a guess, made by putting other elements into another crystal's structure, and relaxing or resizing it with learned potentials"}, "ground_state": {"method": "r²SCAN", "program": "our DFT code", "energy_above_hull_meV_per_atom": 0, "magnetic_order": "none"}, "run_times": {"this_property": ["Our DFT code, r²SCAN single point with Bader charges (14 atoms, 320 k-points): 36 s on 16 vCPUs (AMD EPYC)."]}}